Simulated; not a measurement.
{"formula": "Rb4RhTeCl12", "space_group": "P4/mmm", "property": "magnetic ground state among collinear orders", "method": {"name": "r²SCAN+rVV10", "program": "dft", "known_error": "On oxides and halides that come out as metals without a U in our tests, it told rightly whether a magnet has a net moment or is an antiferromagnet in 25 of 44, and gave moments to 32 of 38 that have no magnetic order. Its competing phases and elements may have used any of our builds. Put on one zero, their energies agreed within 0.13 meV per atom in nine of ten, but about one magnetic run in fifty ended in another state."}, "notes": ["The moments are spins alone, and a site's is that within a sphere whose radius is about 0.4 of its atom's shortest bond. That holds only a third to three quarters of a 4d or 5d ion's spin.", "A label such as Cl3 counts that element's sites, in the structure's order.", "The values with spin–orbit coupling rest on a further run, with no atom moved and the spins started along c. All the others leave it out.", "Without a U, r²SCAN+rVV10 can turn an insulating oxide or halide with moments into a metal.", "The magnetic orders were compared without spin–orbit coupling, which is strong on Rh, and can change which is lowest.", "r²SCAN+rVV10 can give a metal moments that are too large, or that the real one lacks, and can choose the wrong order."], "caution": "Some of these results are doubtful; see the notes after them.", "structure": {"cell": {"a": 6.955, "c": 10.147}, "sites": [["Rb", "4i", 0, 0.5, 0.239], ["Rh", "1a", 0, 0, 0], ["Te", "1d", 0.5, 0.5, 0.5], ["Cl", "2g", 0, 0, 0.2316], ["Cl", "2h", 0.5, 0.5, 0.2508], ["Cl", "4j", 0.2366, 0.2366, 0], ["Cl", "4k", 0.2452, 0.2452, 0.5]], "relaxed_in": "r²SCAN+rVV10", "starting_structure": "a guess, made by putting other elements into another crystal's structure, and relaxing or resizing it with learned potentials"}, "values": {"magnetic_order": "ferromagnetic", "kind_of_order_is_decided_in_this_method": false, "net_moment_μB_per_formula_unit": 0.8, "magnetisation_T": 0.019, "site_moments_μB": {"Rh": 0.43, "Cl3": 0.04}, "spin_polarisation_at_fermi_level_percent": -61, "with_spin_orbit": {"sizes_of_spin_moments_μB": {"Rh": 0.37}, "net_spin_moment_μB_per_formula_unit": 0.65}, "without_it_on_the_same_k_points": {"sizes_of_spin_moments_μB": {"Rh": 0.43}, "net_spin_moment_μB_per_formula_unit": 0.75}, "list_of_orders": [{"order": "parallel spins", "energy_meV_per_magnetic_atom": 0}, {"order": "spins opposed in none of the Rh–Rh pairs at 6.95 Å and all at 10.15 Å", "energy_meV_per_magnetic_atom": 0.6}, {"order": "spins opposed in half of the Rh–Rh pairs at 6.95 Å and none at 10.15 Å", "energy_meV_per_magnetic_atom": 5.8}, {"order": "spins opposed in half of the Rh–Rh pairs at 6.95 Å and all at 10.15 Å", "energy_meV_per_magnetic_atom": 5.8}, {"order": "spins opposed in all of the Rh–Rh pairs at 6.95 Å and all at 10.15 Å", "energy_meV_per_magnetic_atom": 25}]}, "ground_state": {"method": "r²SCAN+rVV10", "program": "dft", "energy_above_hull_meV_per_atom": 0}, "notes_on_the_results": {"notes": ["By their coarse meshes of k-points, the list's energies can be several meV off.", "The polarisation is averaged over about 0.1 eV, and is negative since it favours the minority spin.", "The magnetic order is undecided, since the lowest states are too close to rank with confidence. One of them has opposed spins and no net moment, and the values are for another.", "This is the lowest state found from ten collinear starts. The list's distances and energies, per Rh, are from rougher runs with fewer k-points, on the structure relaxed from parallel spins. With the full k-points, and relaxed only where that promised a gain, the best other state lies 0.3 meV per Rh higher. The list leaves out further states, from +6.4 up.", "The ground state's Fermi level lies about 0.3 eV below a gap of about 1.5 eV, with 1 hole between them for every 18 atoms. It isn't a half-metal: the majority spin has a gap of 1.73 eV, but the Fermi level lies 0.09 eV below it."]}}